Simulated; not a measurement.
{"series": "Pairs of Si on a site of In with a defect on a site of O in bixbyite In2O3, at the charge +3", "what_changes": "the partner", "about": "These values are gathered from the members' own records, and the series may have further members that aren't given here. A pair of members is compared in the methods that have both. The methods disagree on it if two put it in opposite orders, each by more than any stated margin, and it's otherwise too close to tell if one is within that margin. Signs are counted likewise. A percentage is null where the mean size is within the margin. Agreement between methods doesn't show that they're right.", "quantities": [{"quantity": "the relaxation volume with the Fermi level tied to the conduction band's edge, in Å³", "methods_and_checks": ["Plane-wave PAW DFT, from supercells' stresses, with each method on its own lattice. Against measurements, and as a share of their mean size, HSE06 missed the volumes of 12 dopants in Si, Ge, GaAs and diamond by 20% on average, the pressure shifts of 16 levels in Si, Ge, GaAs and InP by 19%, and the traceless dipoles of 6 defects in Si and diamond by 26%, with every clear sign right. Most of those levels' shifts are largely the band's own. No other host was checked, and so no oxide or nitride."], "members": [{"member": "N on a site of O", "note": "This volume probably depends on the supercell.", "HSE06": 18.1, "DD-r²SCAN": 16.8, "r²SCAN": 16.5}, {"member": "a vacancy of O", "note": "This volume probably depends on the supercell.", "HSE06": 14.8, "DD-r²SCAN": 13.6, "r²SCAN": 12.9}], "agreement": {"margin": 0.7, "all methods": {"on_each_member's_sign": {"agree": 2, "disagree": 0}, "on_each_pair's_order": {"agree": 1, "disagree": 0}}, "DD-r²SCAN against HSE06": {"on_each_member's_sign": {"agree": 2, "disagree": 0}, "on_each_pair's_order": {"agree": 1, "disagree": 0}, "mean_difference": -1.25, "mean_absolute_difference_as_percent_of_the_mean_size": 7.6, "mean_absolute_difference_in_changes_between_members_as_percent_of_their_mean_size": 3.0}, "r²SCAN against HSE06": {"on_each_member's_sign": {"agree": 2, "disagree": 0}, "on_each_pair's_order": {"agree": 1, "disagree": 0}, "mean_difference": -1.75, "mean_absolute_difference_as_percent_of_the_mean_size": 10.6, "mean_absolute_difference_in_changes_between_members_as_percent_of_their_mean_size": 9.1}}}]}